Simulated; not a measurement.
{"series": "Nb at the Σ5 (210)[001] symmetric tilt boundary of fcc metals", "what_changes": "the host", "about": "These values are gathered from the members' own records, and the series may have further members that aren't given here. A pair of members is compared in the methods that have both. The methods disagree on it if two put it in opposite orders, each by more than any stated margin, and it's otherwise too close to tell if one is within that margin. Signs are counted likewise. A percentage is null where the mean size is within the margin. Agreement between methods doesn't show that they're right.", "quantities": [{"quantity": "segregation energy, in eV: the guest's lowest form at the boundary less its lowest in the bulk, so negative where it's bound", "methods_and_checks": ["r²SCAN relaxations, from a learned potential's search, with the other methods as single points on those structures, scaled to their own lattices. They're at 0 K, with one guest in a small periodic cell. In our tests on 14 cases in metals, twice the area moved the lowest segregation energy by 0.04 eV on average (6% of the mean size, and at most 0.20 eV), and the change in the work of separation by 0.05 eV on average (5% of the mean size, and at most 0.39 eV). Harder searches on other potentials found a form over 0.05 eV lower, in the bulk or at the boundary, in none of 40 random cases, and on the faces in 1 of 40. This sort missed its lab check, of segregation energies in metals. Differences between guests' enthalpies in one metal were off by 0.43 eV, or 139% of their measured size. The median of three of our higher-energy boundaries stood for a polycrystal. Ours is the lowest site's energy at 0 K, while a measurement is made hot, and averages over many sites."], "members": [{"member": "Cu", "r²SCAN": -0.67, "PBEsol": -0.65, "RPBE": -0.46}, {"member": "Rh", "r²SCAN": -0.11, "PBEsol": -0.17, "RPBE": -0.09}, {"member": "Ir", "r²SCAN": -0.2, "PBEsol": -0.27, "RPBE": -0.19}], "agreement": {"margin": 0.05, "all methods": {"on_each_member's_sign": {"agree": 3, "disagree": 0}, "on_each_pair's_order": {"agree": 3, "disagree": 0}}, "PBEsol against r²SCAN": {"on_each_member's_sign": {"agree": 3, "disagree": 0}, "on_each_pair's_order": {"agree": 3, "disagree": 0}, "mean_difference": -0.0367, "mean_absolute_difference_as_percent_of_the_mean_size": 15.3, "mean_absolute_difference_in_changes_between_members_as_percent_of_their_mean_size": 16.1}, "RPBE against r²SCAN": {"on_each_member's_sign": {"agree": 3, "disagree": 0}, "on_each_pair's_order": {"agree": 3, "disagree": 0}, "mean_difference": 0.08, "mean_absolute_difference_as_percent_of_the_mean_size": 24.5, "mean_absolute_difference_in_changes_between_members_as_percent_of_their_mean_size": 35.7}}}, {"quantity": "change in the ideal work of separation, in eV for each guest, when the boundary is parted into two free faces, with the guest in its lowest form on or just under either face", "methods_and_checks": ["r²SCAN relaxations, from a learned potential's search, with the other methods as single points on those structures, scaled to their own lattices. They're at 0 K, with one guest in a small periodic cell. In our tests on 14 cases in metals, twice the area moved the lowest segregation energy by 0.04 eV on average (6% of the mean size, and at most 0.20 eV), and the change in the work of separation by 0.05 eV on average (5% of the mean size, and at most 0.39 eV). Harder searches on other potentials found a form over 0.05 eV lower, in the bulk or at the boundary, in none of 40 random cases, and on the faces in 1 of 40. This sort passed its lab check, of the sign of a guest's effect on cohesion in metals. Most of those measurements are loose, and the size of the change is unchecked."], "members": [{"member": "Cu", "r²SCAN": 0.2, "PBEsol": 0.2, "RPBE": 0.05}, {"member": "Rh", "note": "In r²SCAN, on the faces, the cell without the guest is magnetic, which may be an artefact.", "r²SCAN": -0.19, "PBEsol": -0.12, "RPBE": -0.19}, {"member": "Ir", "note": "So its faces are metastable, and the value of a guest that disturbs them is unsure by up to about 0.5 eV.", "r²SCAN": -0.1, "PBEsol": -0.02, "RPBE": -0.09}], "agreement": {"margin": 0.05, "all methods": {"on_each_member's_sign": {"agree": 1, "disagree": 0, "too_close_to_tell": 2}, "on_each_pair's_order": {"agree": 3, "disagree": 0}}, "PBEsol against r²SCAN": {"on_each_member's_sign": {"agree": 2, "disagree": 0, "too_close_to_tell": 1}, "on_each_pair's_order": {"agree": 3, "disagree": 0}, "mean_difference": 0.05, "mean_absolute_difference_as_percent_of_the_mean_size": 30.6, "mean_absolute_difference_in_changes_between_members_as_percent_of_their_mean_size": 20.5}, "RPBE against r²SCAN": {"on_each_member's_sign": {"agree": 2, "disagree": 0, "too_close_to_tell": 1}, "on_each_pair's_order": {"agree": 3, "disagree": 0}, "mean_difference": -0.0467, "mean_absolute_difference_as_percent_of_the_mean_size": 32.7, "mean_absolute_difference_in_changes_between_members_as_percent_of_their_mean_size": 41.0}}}]}